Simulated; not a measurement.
{"title": "Ordered monolayers of R–NH₂ (R = octadecyl) on bare Ni(111)", "method": "Plane-wave PAW DFT in VASP 6.6.1, at 0 K with no vibrations. rev-vdW-DF2 relaxed the structures, and r²SCAN+rVV10, optB88-vdW and BEEF-vdW are single points on those. The three vdW-DFs use VASP's recommended PAW datasets at 500 eV, and r²SCAN+rVV10 harder ones at 600 eV. The single points have real-space projectors, a dipole correction and on a metal a finer mesh of k-points than the relaxations. Smearing is Gaussian, of 0.15 eV on a metal and otherwise 0.03, and energies are extrapolated to none. At each density, rigid molecules with extended chains were packed from random starts, the learned potential PET-MAD-S with D3 relaxed and varied the best of those, and DFT relaxed the lowest few. The free molecule is the lowest of up to four conformers, with its chain extended. The face is a ferromagnet, with collinear spins.", "known_errors": "This kind of calculation missed our marks against measured monolayers, each of which was compared at its measured density, or else at the one with the lowest energy per molecule. For 33 layers the change of work function was off by 0.5 to 0.6 eV (69 to 87%, by the functional), mostly too negative, which is about as poor as guessing one value. Only 8 of those were measured from a clean face, and there rev-vdW-DF2 was off by 0.4 eV (56%). The tilts of 22 were off by 23° (109%), mostly too large. The thicknesses of 13 were off by 18%, and the densities of 18 by 19%, both mostly too small. The energies are unchecked. A second, harder search of 55 random layers found a packing over 0.1 eV lower for 3 of them, by up to 0.3 eV (16%). It moved their changes of work function, which depend strongly on the packing, by about 0.14 eV (12%) on average, and by up to 1.6 eV. Finer k-points moved 16 layers' energies by at most 0.02 eV (0.3% on average). The layer is a perfect crystal with at most three molecules in its cell, on a flat face. So small a cell can space the heads unevenly, which overstates a layer's crowding. A real layer has disordered chains, domains and pinholes, and may rebuild the face, as thiolates do on Cu, Ag and Au by binding adatoms. The search started from the stated form of the head, with acidic protons free to move, so another form may be lower. No barrier to forming the layer, or to its falling apart, was calculated. The energies leave out the entropy that a gas loses on binding, and any solvent, so they don't by themselves say which density forms. ", "face": {"name": "bare Ni(111)", "made": "The slab was cut from the bulk crystal, with 4 atomic layers. The lowest 2 are held at the bulk's places. It keeps the lattice constants of r²SCAN+rVV10, and was relaxed again in each layer's own cell."}, "molecule": {"formula": "C₁₈H₃₉N", "smiles": "NCCCCCCCCCCCCCCCCCC", "R": "octadecyl"}, "equation": "R–NH₂ → RNH₂*", "notation": "* marks what is on the face, and a negative energy is downhill from the clean face and the gas. A tilt is from the face's normal, and the thickness runs from the clean face's highest atom to each molecule's highest, both other than H, and is averaged over the cell's molecules. The change of work function is that of the vacuum level over the face, against that under the slab. The change of moment is the whole cell's spin less the clean slab's, and is uncertain by about 0.2 μB, a third of a thiolate's.", "layers": [{"molecules_per_nm²": 5.5, "area_per_molecule_Å²": 18.2, "molecules_in_the_cell": 2, "k_points": "5×10, and 4×7 in r²SCAN+rVV10", "energy_of_the_equation_per_molecule_eV": {"rev-vdW-DF2": -2.2, "r²SCAN+rVV10": -2.32, "optB88-vdW": -2.84, "BEEF-vdW": -1.42}, "energy_per_area_in_rev-vdW-DF2_eV_per_nm²": -12.1, "change_of_work_function_eV": {"rev-vdW-DF2": -3.41, "r²SCAN+rVV10": -3.29, "optB88-vdW": -3.37, "BEEF-vdW": -3.33}, "change_of_moment_per_molecule_μB": {"rev-vdW-DF2": -0.2, "r²SCAN+rVV10": -0.4, "optB88-vdW": -0.2, "BEEF-vdW": -0.2}, "work_function_of_the_clean_slab_eV": {"rev-vdW-DF2": 5.36, "r²SCAN+rVV10": 5.01, "optB88-vdW": 5.39, "BEEF-vdW": 5.27}, "tilt_of_each_tail_degrees": [21, 22], "thickness_Å": 23.5, "gauche_bonds_within_the_cell's_tails": 0, "each_molecule's_bonds_to_the_face_Å": ["N–Ni 2.03", "N–Ni 2.09"], "packings_relaxed_with_the_potential": 80, "DFT's_other_packings_above_it_eV_per_molecule": [0.0, 0.12]}, {"molecules_per_nm²": 4.81, "area_per_molecule_Å²": 20.8, "molecules_in_the_cell": 1, "k_points": "8×10, and 6×7 in r²SCAN+rVV10", "energy_of_the_equation_per_molecule_eV": {"rev-vdW-DF2": -2.25, "r²SCAN+rVV10": -2.35, "optB88-vdW": -2.88, "BEEF-vdW": -1.5}, "energy_per_area_in_rev-vdW-DF2_eV_per_nm²": -10.8, "change_of_work_function_eV": {"rev-vdW-DF2": -3.15, "r²SCAN+rVV10": -3.05, "optB88-vdW": -3.1, "BEEF-vdW": -3.06}, "change_of_moment_per_molecule_μB": {"rev-vdW-DF2": -0.2, "r²SCAN+rVV10": -0.3, "optB88-vdW": -0.2, "BEEF-vdW": -0.2}, "work_function_of_the_clean_slab_eV": {"rev-vdW-DF2": 5.38, "r²SCAN+rVV10": 5.01, "optB88-vdW": 5.39, "BEEF-vdW": 5.27}, "tilt_of_each_tail_degrees": [35], "thickness_Å": 21.2, "gauche_bonds_within_the_cell's_tails": 0, "each_molecule's_bonds_to_the_face_Å": ["N–Ni 2.04"], "packings_relaxed_with_the_potential": 71, "DFT's_other_packings_above_it_eV_per_molecule": [0.0, 0.01]}, {"molecules_per_nm²": 3.85, "area_per_molecule_Å²": 26.0, "molecules_in_the_cell": 1, "k_points": "7×10, and 5×8 in r²SCAN+rVV10", "energy_of_the_equation_per_molecule_eV": {"rev-vdW-DF2": -2.25, "r²SCAN+rVV10": -2.35, "optB88-vdW": -2.85, "BEEF-vdW": -1.59}, "energy_per_area_in_rev-vdW-DF2_eV_per_nm²": -8.7, "change_of_work_function_eV": {"rev-vdW-DF2": -2.8, "r²SCAN+rVV10": -2.73, "optB88-vdW": -2.76, "BEEF-vdW": -2.71}, "change_of_moment_per_molecule_μB": {"rev-vdW-DF2": -0.2, "r²SCAN+rVV10": -0.3, "optB88-vdW": -0.2, "BEEF-vdW": -0.2}, "work_function_of_the_clean_slab_eV": {"rev-vdW-DF2": 5.38, "r²SCAN+rVV10": 5.0, "optB88-vdW": 5.4, "BEEF-vdW": 5.28}, "tilt_of_each_tail_degrees": [46], "thickness_Å": 17.5, "gauche_bonds_within_the_cell's_tails": 0, "each_molecule's_bonds_to_the_face_Å": ["N–Ni 2.06"], "packings_relaxed_with_the_potential": 71, "DFT's_other_packings_above_it_eV_per_molecule": [0.01, 0.02]}], "between_the_densities": {"molecules_per_nm²_with_the_lowest_energy_per_molecule": {"rev-vdW-DF2": 3.85, "r²SCAN+rVV10": 4.81, "optB88-vdW": 4.81, "BEEF-vdW": 3.85}, "one_density_is_within_0.05_eV_of_the_lowest_in_every_method": true, "energy_of_each_added_molecule_eV": {"from 3.85 to 4.81 per nm²": {"rev-vdW-DF2": -2.2, "r²SCAN+rVV10": -2.4, "optB88-vdW": -3.0, "BEEF-vdW": -1.2}, "from 4.81 to 5.50 per nm²": {"rev-vdW-DF2": -1.8, "r²SCAN+rVV10": -2.1, "optB88-vdW": -2.6, "BEEF-vdW": -0.8}}, "note": "An added molecule's energy is a small difference between two layers, which magnifies their errors several times."}, "structure_of_one_layer": {"molecules_per_nm²": 4.81, "cell_Å": [[-4.901, 0.0, 0.0], [0.0, -4.244, 0.0], [0.0, 0.0, 48.0]], "atoms_Å": ["Ni -2.45 -2.83 1.00 held", "Ni -1.23 -3.54 3.00 held", "Ni -4.89 -0.00 5.03", "Ni -3.67 -0.70 7.19", "Ni 0.00 -2.83 1.00 held", "Ni -3.68 -3.54 3.00 held", "Ni -2.46 -0.00 5.03", "Ni -1.22 -0.71 6.98", "Ni -1.23 -0.71 1.00 held", "Ni 0.00 -1.41 3.00 held", "Ni -3.67 -2.11 5.04", "Ni -2.43 -2.83 6.99", "Ni -3.68 -0.71 1.00 held", "Ni -2.45 -1.41 3.00 held", "Ni -1.22 -2.13 5.00", "Ni -4.91 -2.83 6.99", "N -3.77 -0.77 9.23", "C -2.54 -1.03 9.99", "C -2.76 -1.42 11.45", "C -1.44 -1.77 12.14", "C -1.60 -2.26 13.58", "C -0.28 -2.62 14.25", "C -0.43 -3.15 15.67", "C 0.89 -3.50 16.34", "C 0.73 -4.05 17.76", "C 2.06 -4.39 18.44", "C 1.90 -4.95 19.85", "C 3.22 -5.30 20.52", "C 3.06 -5.87 21.93", "C 4.38 -6.21 22.61", "C 4.22 -6.78 24.02", "C 5.54 -7.12 24.70", "C 5.39 -7.70 26.11", "C 6.73 -8.02 26.77", "C 6.58 -8.60 28.18", "H -4.23 0.10 9.51", "H -4.46 -1.53 9.35", "H -1.91 -0.13 9.90", "H -2.00 -1.84 9.46", "H -3.27 -0.60 12.00", "H -3.44 -2.29 11.50", "H -0.77 -0.88 12.13", "H -0.92 -2.55 11.55", "H -2.27 -3.14 13.59", "H -2.12 -1.49 14.18", "H 0.38 -1.73 14.26", "H 0.25 -3.38 13.63", "H -1.09 -4.04 15.66", "H -0.96 -2.39 16.29", "H 1.54 -2.60 16.37", "H 1.43 -4.25 15.72", "H 0.19 -3.30 18.38", "H 0.09 -4.95 17.74", "H 2.60 -5.13 17.81", "H 2.70 -3.49 18.47", "H 1.35 -4.22 20.47", "H 1.26 -5.85 19.82", "H 3.77 -6.03 19.90", "H 3.86 -4.39 20.57", "H 2.43 -6.78 21.89", "H 2.50 -5.14 22.56", "H 5.01 -5.30 22.66", "H 4.94 -6.93 21.99", "H 3.59 -7.69 23.97", "H 3.66 -6.06 24.65", "H 6.11 -7.83 24.07", "H 6.17 -6.20 24.75", "H 4.77 -8.61 26.07", "H 4.83 -6.98 26.74", "H 7.28 -8.74 26.13", "H 7.35 -7.11 26.80", "H 5.98 -9.52 28.17", "H 6.09 -7.88 28.85", "H 7.56 -8.84 28.62"]}, "run_times": ["rev-vdW-DF2 relaxation of a molecule in VASP, with the learned potential PET-MAD-S choosing the steps, 2 runs (58 atoms): 467 to 495 s each on 32 vCPUs (AMD EPYC).", "single points of a molecule in VASP, in rev-vdW-DF2, optB88-vdW, BEEF-vdW (58 atoms): 461 s on 32 vCPUs (AMD EPYC).", "single points of a molecule in VASP, in r²SCAN+rVV10 (58 atoms): 605 s on 32 vCPUs (AMD EPYC).", "search over packings with the learned potential PET-MAD-S and D3 (144 atoms): 605 s on 32 vCPUs (Intel Xeon).", "rev-vdW-DF2 relaxation in VASP, with the learned potential PET-MAD-S choosing the steps, 9 runs (74 to 144 atoms): 6,767 to 22,391 s each on 32 vCPUs (AMD EPYC, Intel Xeon).", "rev-vdW-DF2 relaxation in VASP, with the learned potential PET-MAD-S choosing the steps, 7 runs (16 to 28 atoms): 1,037 to 4,142 s each on 16 vCPUs (AMD EPYC, Intel Xeon).", "single points in VASP, in rev-vdW-DF2, optB88-vdW, BEEF-vdW, with spin, 8 runs (16 to 144 atoms): 3,354 to 14,111 s each on 32 vCPUs (AMD EPYC, Intel Xeon).", "single points in VASP, in r²SCAN+rVV10, with spin, 6 runs (16 to 144 atoms): 3,106 to 33,050 s each on 32 vCPUs (AMD EPYC, Intel Xeon).", "search over packings with the learned potential PET-MAD-S and D3, 2 runs (74 to 78 atoms): 251 to 357 s each on 16 vCPUs (Intel Xeon)."]}